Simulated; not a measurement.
{"film": "amorphous In–Ga–Zn oxide (In:Ga:Zn = 1:3:2)", "defect": "an oxygen vacancy", "series": "Oxygen vacancies in amorphous In–Ga–Zn oxide (In:Ga:Zn = 1:3:2), from site to site", "method": "Plane-wave PAW DFT in our DFT code, at the one k-point (¼, ¼, ¼) and at the film's own fixed lattice. r²SCAN found the structures, with the middle of a smooth cutoff at 330 eV in the searches and then at 540 eV. HSE06, DD-PBE0 and HISS are single points at those structures, at 510 eV. DD-PBE0 has 1/ε∞ = 0.294 of exact exchange, by the film's calculated ε∞, and HISS is a double range-separated hybrid. An even number of electrons was relaxed without spin, and then tested for a lower magnetic state in r²SCAN, but in the hybrids only at saddles with a narrow gap. \"HSE06, relaxed\" is no single point, but has each structure converged again in HSE06. At each charge DFT relaxed starting structures about the site, and for a full shell that stayed there a learned potential proposed more. The lowest form at the site was taken, which needn't be the lowest in the cell. Where hops were searched, it then settled, step by step, into any lower minimum that it reaches with its electrons kept, either over less than 0.2 eV or, if that minimum is no hop away, by a way no higher than its lowest hop. Values are for the settled form unless they say otherwise. A vacancy lies at that O site of the perfect film which is left over when all O are matched to those by the least movement, so it can move while trapped electrons stay on some of the same metals. An ionised one often settles at another site, and its main level then includes that move. Annealing, which wasn't done, would let an ionised one find lower sites and the glass close up further about it, and so raise its levels. A hop moves an O or H by over 1.5 Å to another site, or changes what an H is bonded to. It keeps any trapped electrons at every minimum and saddle on its way, and in r²SCAN has a barrier back of at least 0.15 eV. Its barrier is r²SCAN's highest saddle over the start, with no zero-point energy or correction for images. Where it has several, those within 0.1 eV of that one were tested too, and some lower ones, as where its prefactor is large. Its rate adds the waiting time over any of them that lengthens the wait by a quarter or more in some method. An untested one may still be the slowest. A rate is along that one way, and counts no time in any minimum but the start. A hop's end may fall further. A single hop may be undone, so these aren't the activation energies of diffusion. Climbing-image nudged elastic bands (NEBs) ran towards the likeliest neighbouring minima. A saddle was sought at each hump, and any that converged was relaxed down both sides, until saddles, or NEBs with no hump, joined the two ends, or a few rounds had run. The lowest hops found are given, with each sort of end in turn. Rates are from harmonic transition-state theory with quantum modes and no thermal expansion, times Skodje and Truhlar's tunnelling factor for a parabolic barrier. A prefactor is one saddle's rate divided by exp(−barrier/kT), so it includes the zero-point energy, which the barrier leaves out. Every method's rate has r²SCAN's prefactor, in which any other mode within 15 cm⁻¹ of zero counts as 15. The modes are the whole cell's, at the lower cutoff. Structures and charges are r²SCAN's. In, Ga and Zn count as bonded to O within 2.65, 2.35 and 2.5 Å, and to H within 2.45, 2.2 and 2.25. A bond to O is broken or made if it passes that by 0.15 Å on both sides. Coordinates are in Å from the O, the vacant site, the H or the middle of two H.", "film's_making": "The film is modelled by 8 cubic, periodic and stoichiometric cells of 168 atoms, with no surface and no hydrogen of their own. A learned potential cooled each from a melt, at 10 K/ps from 1,900 to 700 K, at no pressure. r²SCAN relaxed the cells to zero pressure, though a cube keeps a shear stress of about 1 GPa, and aged them: it put a vacancy (neutral, and +2) or a proton at each O, or a hydride beside each metal atom, relaxed, undid that and relaxed again, and kept any form that was over 0.04 eV lower with no O–O or metal–metal bond. A wider search can still find lower ones. A sputtered or ALD film isn't made so, and its structure may differ.", "known_errors": "At 34 sites r²SCAN's search was repeated with twice the effort and another seed. Of their 50 lowest barriers, 37 stayed within 0.05 eV. The rest moved by a median of 24%, and three several-fold, mostly as the defect began in another form. At the full cutoff and with opposite finite differences, 12 hops' r²SCAN prefactors moved by 0.08 of a decade (root mean square; 20%), but the harmonic approximation itself wasn't tested. Converged again in cells eight times as large, in r²SCAN at the lower cutoff, 61 barriers moved by 0.10 eV (root mean square; 12% of their mean), and most where the defect rearranges the film widely. Nine more had saddles whose filled level lay over r²SCAN's conduction edge or within 0.3 eV of it, and at least four of those ionised. Even with their electrons kept at the defect, the nine fell by 25% on average (17% in HSE06 at those structures), and two by over 75%. At the same structures, 31 r²SCAN barriers differed in VASP by 0.05 eV (root mean square; 6%). Against the RPA at the same structures, 36 barriers of defects with H were on average 12% lower in r²SCAN, and 7 to 8% in HSE06 and DD-PBE0, while HISS's scattered by 12%. For 24 of bare vacancies, the root mean square difference was 5% in HSE06 and DD-PBE0, 10% in r²SCAN and 14% in HISS. ", "lab_check": "We found no measured barrier or rate that is known to be this defect's, so these values are unchecked. Models of films' anneals and transistors' drift that were built on like calculations have missed their tests against measurements.", "cell": {"atoms": "In12 Ga36 Zn24 O96", "side_Å": 12.92, "film's_density_g/cm³": 5.48}, "site": "cell 4, site 126 (InGaZn2), an O that was chosen at random, apart from its cell's others, but its defect then led to a lower form of the cell, in which it needn't be a typical one", "charges": [{"charge": "+2", "start": {"vacant_O_site_in_the_perfect_film": {"its_metals_(and_how_many_O_each_has)": "Ga at 1.84 Å (4 O), Zn at 1.98 Å (4 O), Zn at 2.09 Å (5 O), In at 2.25 Å (5 O)", "Bader_charge_e": -1.32, "electron's_potential_energy_over_the_mean_at_O_eV": -0.03}}, "search": "11 relaxations at neighbouring places, 27 NEBs and 23 saddles", "hops": [{"hop": "the vacancy moves", "saddles_on_the_way": 2, "film's_change": {"furthest_move": "O by 2.81 Å", "move_over_0.5_Å": "6 O, 1 Zn and 2 Ga", "bonds_broken": "1 Ga–O and 4 Zn–O", "bonds_made": "1 In–O, 1 Ga–O and 2 Zn–O"}, "saddle": {"its_unstable_mode_moves_most": "O", "moving_O's_metals": "Zn at 1.85 Å (4 O), Zn at 1.89 Å (4 O)", "atoms_within_3.5_Å_of_the_moving_O_xyz": "O 0.00 0.00 0.00; Zn -0.87 0.56 1.54; Zn 1.77 0.14 0.65; O -2.06 -0.72 -1.68; Zn -1.19 -2.39 -0.96; O 1.63 -1.05 2.27; O 0.05 2.51 1.63; Ga -2.99 0.33 -0.42; Zn 0.75 -2.55 1.49; O 0.57 -1.43 -2.64; Ga -0.78 -0.24 -2.95; O 2.96 -0.92 -0.46; O -2.62 1.40 1.11; In 0.43 3.21 -0.31; O 0.47 -3.24 -0.26; Ga 2.33 -1.27 -2.18", "imaginary_wavenumber_cm⁻¹": 119}, "end": {"metals_about_the_emptied_site": "GaZn3"}, "end_over_the_start_eV": {"r²SCAN": 0.1, "HSE06": 0.13, "DD-PBE0": 0.17, "HISS": 0.21, "HSE06, relaxed": 0.13}, "barrier_eV": {"r²SCAN": 0.63, "HSE06": 0.69, "DD-PBE0": 0.75, "HISS": 0.82, "HSE06, relaxed": 0.7}, "barrier's_range_across_methods": {"eV": 0.19, "percent_of_their_mean": 27}, "zero-point_change_eV": -0.04, "rates": {"100 °C": {"prefactor_THz": 77.0, "log10_of_the_rate_per_second": {"r²SCAN": 5.4, "HSE06": 4.5, "DD-PBE0": 3.8, "HISS": 2.8, "HSE06, relaxed": 4.5}, "range_in_decades": 2.6}, "250 °C": {"prefactor_THz": 70.0, "log10_of_the_rate_per_second": {"r²SCAN": 7.8, "HSE06": 7.2, "DD-PBE0": 6.6, "HISS": 5.9, "HSE06, relaxed": 7.1}, "range_in_decades": 1.8}, "400 °C": {"prefactor_THz": 67.0, "log10_of_the_rate_per_second": {"r²SCAN": 9.1, "HSE06": 8.6, "DD-PBE0": 8.2, "HISS": 7.7, "HSE06, relaxed": 8.6}, "range_in_decades": 1.4}}}, {"hop": "the vacancy moves", "saddles_on_the_way": 2, "at_the_highest": "a rearrangement on the way", "film's_change": {"furthest_move": "O by 2.18 Å", "move_over_0.5_Å": "6 O, 2 Zn and 1 Ga", "bonds_broken": "1 Ga–O and 3 Zn–O", "bonds_made": "1 In–O, 1 Ga–O and 2 Zn–O"}, "saddle": {"its_unstable_mode_moves_most": "Ga", "moving_O's_metals": "Ga at 1.89 Å (4 O), Zn at 1.98 Å (5 O), In at 2.45 Å (5 O)", "atoms_within_3.5_Å_of_the_moving_O_xyz": "O 0.00 0.00 0.00; Ga -1.72 -0.78 -0.17; Zn 0.36 -0.85 1.75; Ga 0.34 -1.06 -2.08; In 1.38 2.02 0.11; O -1.15 -1.95 -1.52; O 1.19 1.30 2.10; O 0.22 0.60 -2.69; O -0.09 -2.69 1.21; O -2.93 0.41 -0.93; O 0.13 2.99 -1.09; O -2.55 -1.54 1.26; In -1.30 1.98 -2.22; O 1.61 -2.34 -1.97", "imaginary_wavenumber_cm⁻¹": 128}, "end": {"metals_about_the_emptied_site": "GaZn3"}, "end_over_the_start_eV": {"r²SCAN": 0.55, "HSE06": 0.57, "DD-PBE0": 0.59, "HISS": 0.7, "HSE06, relaxed": 0.54}, "barrier_eV": {"r²SCAN": 0.81, "HSE06": 0.88, "DD-PBE0": 0.91, "HISS": 1.04, "HSE06, relaxed": 0.83}, "barrier's_range_across_methods": {"eV": 0.23, "percent_of_their_mean": 26}, "zero-point_change_eV": -0.01, "rates": {"100 °C": {"prefactor_THz": 9.9, "log10_of_the_rate_per_second": {"r²SCAN": 2.1, "HSE06": 1.1, "DD-PBE0": 0.7, "HISS": -1.0, "HSE06, relaxed": 1.8}, "range_in_decades": 3.1}, "250 °C": {"prefactor_THz": 9.8, "log10_of_the_rate_per_second": {"r²SCAN": 5.2, "HSE06": 4.5, "DD-PBE0": 4.2, "HISS": 3.0, "HSE06, relaxed": 5.0}, "range_in_decades": 2.2}, "400 °C": {"prefactor_THz": 9.7, "log10_of_the_rate_per_second": {"r²SCAN": 7.0, "HSE06": 6.4, "DD-PBE0": 6.2, "HISS": 5.2, "HSE06, relaxed": 6.8}, "range_in_decades": 1.7}}}, {"hop": "the vacancy moves", "saddles_on_the_way": 2, "at_the_highest": "a rearrangement on the way", "film's_change": {"furthest_move": "O by 2.91 Å", "move_over_0.5_Å": "2 O, 1 Ga and 2 Zn", "bonds_broken": "1 In–O, 1 Ga–O and 4 Zn–O", "bonds_made": "2 Ga–O and 4 Zn–O"}, "saddle": {"its_unstable_mode_moves_most": "Ga", "moving_O's_metals": "In at 2.06 Å (4 O), In at 2.18 Å (6 O), Ga at 2.30 Å (5 O)", "atoms_within_3.5_Å_of_the_moving_O_xyz": "O 0.00 0.00 0.00; In 1.52 1.13 0.81; In -1.24 0.53 -1.71; Ga -1.57 -1.50 0.77; Ga 0.61 -1.93 -1.46; O 0.33 -0.59 -2.54; O -0.79 -2.62 -0.56; O -2.81 -0.57 -0.30; O -1.32 -0.72 2.47; O 1.38 0.17 2.69; O -2.14 2.17 -0.80; Zn -1.22 3.01 0.57; Zn 0.40 -1.70 2.86; O 3.29 0.69 -0.29; O -0.58 2.54 2.24; Zn -0.59 0.88 3.27", "imaginary_wavenumber_cm⁻¹": 136}, "end": {"metals_about_the_emptied_site": "In2Zn"}, "end_over_the_start_eV": {"r²SCAN": 0.42, "HSE06": 0.5, "DD-PBE0": 0.55, "HISS": 0.7, "HSE06, relaxed": 0.51}, "barrier_eV": {"r²SCAN": 1.17, "HSE06": 1.26, "DD-PBE0": 1.3, "HISS": 1.39, "HSE06, relaxed": 1.25}, "barrier's_range_across_methods": {"eV": 0.22, "percent_of_their_mean": 17}, "zero-point_change_eV": -0.03, "rates": {"100 °C": {"prefactor_THz": 64.0, "log10_of_the_rate_per_second": {"r²SCAN": -2.0, "HSE06": -3.1, "DD-PBE0": -3.7, "HISS": -5.0, "HSE06, relaxed": -3.1}, "range_in_decades": 3.0}, "250 °C": {"prefactor_THz": 59.0, "log10_of_the_rate_per_second": {"r²SCAN": 2.5, "HSE06": 1.7, "DD-PBE0": 1.3, "HISS": 0.3, "HSE06, relaxed": 1.7}, "range_in_decades": 2.1}, "400 °C": {"prefactor_THz": 57.0, "log10_of_the_rate_per_second": {"r²SCAN": 5.0, "HSE06": 4.4, "DD-PBE0": 4.0, "HISS": 3.3, "HSE06, relaxed": 4.4}, "range_in_decades": 1.7}}}]}, {"charge": "0", "start": {"vacant_O_site_in_the_perfect_film": {"its_metals_(and_how_many_O_each_has)": "Ga at 1.84 Å (4 O), Zn at 1.98 Å (4 O), Zn at 2.09 Å (5 O), In at 2.25 Å (5 O)", "Bader_charge_e": -1.32, "electron's_potential_energy_over_the_mean_at_O_eV": -0.03}, "trapped_electrons": {"of_the_highest_filled_level": "Ga with 3 O has 24% (and gains 0.79 e), Zn with 3 O has 18% (and gains 0.37 e)", "closest_of_those_metals": "Ga–Zn at 2.57 Å, against 3.47 in the perfect film"}}, "search": "12 relaxations at neighbouring places, 20 NEBs and 23 saddles", "ionising": "It can give electrons to the conduction band. In r²SCAN the lowest such way found has its top 0.59 eV over the start. That is only an upper bound, and has no rate, since the band lies well over its true edge at this k-point. That way is lower than any hop that was found at this charge, so in r²SCAN it would probably ionise first.", "hops": [{"hop": "the vacancy moves", "saddles_on_the_way": 2, "film's_change": {"furthest_move": "O by 2.33 Å", "move_over_0.5_Å": "4 O and 2 Zn", "bonds_broken": "1 In–O, 1 Ga–O and 4 Zn–O", "bonds_made": "1 In–O, 1 Ga–O and 4 Zn–O"}, "saddle": {"its_unstable_mode_moves_most": "O", "moving_O's_metals": "Zn at 1.97 Å (4 O), Zn at 2.00 Å (4 O), In at 2.15 Å (4 O), Ga at 2.31 Å (4 O)", "atoms_within_3.5_Å_of_the_moving_O_xyz": "O 0.00 0.00 0.00; Zn 1.56 -1.20 -0.06; Zn -1.45 -1.11 0.80; In 0.10 1.95 -0.92; Ga 1.31 1.10 1.55; O 2.78 0.41 0.48; Ga -0.71 -1.02 -2.62; O 1.07 -2.41 1.38; O -3.07 0.01 0.45; O 1.79 1.41 -2.13; O 1.11 0.03 3.05; Ga 0.32 -1.67 2.88; O -1.49 -1.30 2.77; O -1.41 2.26 -2.16; O -1.73 -2.96 0.25", "imaginary_wavenumber_cm⁻¹": 326}, "end": {"trapped_electrons": {"of_the_highest_filled_level": "Ga with 3 O has 23% (and gains 0.71 e), In with 4 O has 14% (and gains 0.45 e)", "closest_of_those_metals": "Ga–In at 2.60 Å, against 3.16 in the perfect film"}, "metals_about_the_emptied_site": "InGaZn2"}, "end_over_the_start_eV": {"r²SCAN": -0.44, "HSE06": -0.48, "DD-PBE0": -0.5, "HISS": -0.61, "HSE06, relaxed": -0.47}, "barrier_eV": {"r²SCAN": 1.7, "HSE06": 1.91, "DD-PBE0": 2.03, "HISS": 2.14, "HSE06, relaxed": 1.92}, "barrier's_range_across_methods": {"eV": 0.44, "percent_of_their_mean": 23}, "zero-point_change_eV": -0.03, "rates": {"100 °C": {"prefactor_THz": 140.0, "log10_of_the_rate_per_second": {"HSE06": -11.7, "DD-PBE0": -13.2, "HISS": -14.7, "HSE06, relaxed": -11.7}, "range_in_decades": 3.0}, "250 °C": {"prefactor_THz": 130.0, "log10_of_the_rate_per_second": {"HSE06": -4.3, "DD-PBE0": -5.4, "HISS": -6.4, "HSE06, relaxed": -4.3}, "range_in_decades": 2.2}, "400 °C": {"prefactor_THz": 130.0, "log10_of_the_rate_per_second": {"HSE06": -0.2, "DD-PBE0": -1.1, "HISS": -1.9, "HSE06, relaxed": -0.2}, "range_in_decades": 1.7}}, "notes": ["At the saddle, in r²SCAN, the highest filled level lies over the conduction edge or within 0.3 eV of it, so in a larger cell the band may take its electrons.", "At the saddle, in HSE06, DD-PBE0 and HISS, two electrons are unpaired, though the structure was found without spin."]}]}], "note_on_the_runs": "A run of rough relaxations has up to four, with the time of all and the steps of the longest.", "run_times": ["rough r²SCAN relaxations of a search, in our DFT code, 13 runs (167 atoms): 50 to 494 s each on 8 vCPUs (AMD EPYC, Intel Xeon).", "rough r²SCAN bands, with their saddles and descents, in our DFT code, 103 runs (167 atoms): 103 to 1,563 s each on 8 vCPUs (AMD EPYC, Intel Xeon).", "r²SCAN saddle search and single point, in our DFT code, 5 runs (167 atoms): 257 to 679 s each on 8 vCPUs (AMD EPYC).", "single points in HSE06, DD-PBE0, HISS, with the search for lower states, in our DFT code, 8 runs (167 atoms): 36 to 236 s each on one H200.", "HSE06 saddle search and single point, in our DFT code, 4 runs (167 atoms): 31 to 45 s each on one H200.", "r²SCAN relaxation and single point, in our DFT code, 4 runs (167 atoms): 222 to 298 s each on 8 vCPUs (AMD EPYC).", "HSE06 relaxation and single point, in our DFT code, 4 runs (167 atoms): 20 to 24 s each on one H200.", "the whole cell's rough r²SCAN force constants, by finite differences, in our DFT code, 6 runs (167 atoms): 145 to 231 s each on one H200."]}